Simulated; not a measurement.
{"formula": "Cm3Si2S8Br", "space_group": "C2/c", "property": "magnetic ordering temperature, exchange couplings and magnons", "method": {"name": "r²SCAN fit to collinear orders' energies, with a classical Monte Carlo", "program": "The DFT code and UppASD 6.0.2", "known_error": "Our tests had too few crystals with such spins to give its error."}, "notes": ["These values belong to the calculated collinear order, which may well not be the real one, and another order would have others.", "The couplings are from the energies of collinear orders, with the relaxed crystal held. 23 runs were made, in cells of up to 56 atoms. The k-meshes have 12 to 18 points.", "The Curie–Weiss temperature is much rougher than an ordering temperature, and can have the wrong sign where couplings compete.", "With the same couplings, quantum spins S would have mean-field and Curie–Weiss temperatures (S + 1)/S times as large as these classical ones.", "An element's sites are numbered as they come in the structure.", "The remaining notes are on the crystal's structure and ground state.", "Nearly all the compounds of Cm from which the hull is built are copies of like elements' compounds, so a missing competing phase is likelier than usual.", "The gap in r²SCAN is typically 20 to 30% too narrow, by our tests.", "With spin–orbit coupling a gap in r²SCAN is usually too narrow, so it needn't be nearer the real one than the gap without.", "r²SCAN can choose the wrong magnetic order, or give one to a crystal that really has none."], "caution": "The crystal's structure or ground state is in some doubt; see the notes after the results.", "values": {"curie_temperature_K": null}, "structure": {"cell": {"a": 15.766, "b": 7.614, "c": 10.862, "beta": 99.38}, "sites": [["Cm", "4e", 0, 0.1253, 0.25], ["Cm", "8f", 0.1988, 0.3766, 0.6808], ["Si", "8f", 0.1577, 0.0361, 0.0247], ["S", "8f", 0.0674, 0.1654, 0.5356], ["S", "8f", 0.1432, 0.2528, 0.1411], ["S", "8f", 0.1455, 0.0964, 0.8328], ["S", "8f", 0.2175, 0.4332, 0.4132], ["Br", "4e", 0, 0.5111, 0.25]], "relaxed_in": "r²SCAN", "starting_structure": "a guess, made by putting other elements into another crystal's structure, with its cell estimated from like compounds, by learned potentials and a fit to DFT's volumes"}, "ground_state": {"method": "r²SCAN", "program": "dft", "energy_above_hull_meV_per_atom": 0, "magnetic_order": "ferrimagnetic", "kind_of_order_is_decided_in_this_method": false}, "notes_on_the_results": {"notes": ["Because of the f moments of Cm, none of the figures below is given as a value.", "They are fitted to E = −Σ J e·e over pairs of unit vectors, so a positive J favours parallel spins. There are 16 couplings, out to 7.6 Å, which take in those of longer bonds. Of the couplings, 6 are too small to tell from none, and taken as none. The fit has no separate term for one bond within that reach, at 7.62 Å, so its coupling is either missing or taken in by others. The fit misses the energies by 0.02 meV per spin, where those energies span 3.3 meV per spin. The spins are Cm1 7.0 and Cm2 7.0 μB, by the orders' net moments. Spin–orbit coupling is left out, and the functional describes the f moments of Cm badly, so what follows may be far from the truth. One of the orders lies 0.49 meV per spin below the calculated order.", "The chief couplings in meV, each with the first atom's number of such neighbours and how their spins lie: Cm2–Cm2 −1.16 (2 at 4.31 Å, opposed), +0.57 (1 at 4.88 Å, parallel), −0.13 (1 at 7.24 Å, parallel); Cm1–Cm2 +0.40 (2 at 4.68 Å, half opposed), +0.58 (2 at 5.05 Å, half opposed), +0.59 (2 at 5.08 Å, half opposed), +0.25 (2 at 5.53 Å, half opposed), −0.10 (2 at 7.40 Å, half opposed), −0.05 (2 at 7.43 Å, half opposed); Cm1–Cm1 −0.07 (2 at 5.76 Å, parallel).", "All of one atom's couplings add up to: Cm1 −0.14, Cm2 +2.76 meV. In such a sum each counts as positive where it favours this order. In the model, parallel spins lie 0.44 meV per spin above this order, with the structure held.", "Cooled in UppASD, the model ends in a spiral or canted state, 0.51 meV per spin below this order. That gain is 36.0% of the cooled state's energy. In that state the Cm1–Cm2 pairs at 5.05 Å that are opposed in this order have a mean cosine of +0.95, and the Cm1–Cm2 pairs at 5.08 Å that are opposed in this order have a mean cosine of +0.95.", "In a classical Monte Carlo (UppASD) the cooled state orders at 4.9 K, against 11 K in mean field. That state isn't the collinear order that was calculated. The Curie–Weiss temperature is +3.6 K for these classical spins. In a ferrimagnet the Curie–Weiss temperature describes only the susceptibility far above the transition, and says little about the transition itself.", "The remaining notes are on the crystal's structure and ground state.", "The magnetic order is undecided, since the lowest states are too close to rank with confidence."]}, "run_times": {"this_property": ["r²SCAN single point, 23 runs (spin-polarised): from 34 s (28 atoms, 18 k-points) to 6.4 min (56 atoms, 12 k-points) on 16 vCPUs (Intel Xeon), summing to 44 min.", "UppASD, classical Heisenberg Monte Carlo temperature scan with the model's ground state (6 spins and 34 couplings per cell, supercells of some thousands of spins): 36 s on 16 vCPUs (AMD EPYC).", "Together these used 12 vCPU-hours."]}}